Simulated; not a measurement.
{"material": "amorphous Si₆₆Y₂₆Ti₈ oxide", "family": "silicate, aluminate and oxynitride glasses", "design": {"Al": 0, "Mg": 0, "Sr": 0, "La": 0, "Y": 26, "Sc": 0, "Ta": 0, "Ti": 8, "nitrogen": 0}, "nominal_atomic_percent": {"Si": 23.0, "Y": 9.06, "Ti": 2.79, "O": 65.16}, "method": "One small cell of this glass, which a learned potential quenched from the melt. r²SCAN in the DFT code relaxed the atoms without spin, in a cell whose volume the potential had set, and HSE06 was run on the result. A gap lies between a cell's highest filled and lowest empty levels at Γ, so tail and defect states count. The formation energy is from the elements' crystals and O₂ and N₂ molecules, with no correction. The quench is many orders of magnitude faster than any real melt's, and the glass has no hydrogen or pores, so a deposited film may be denser or lighter. This composition may crystallise or unmix when it is really melted.", "check_against_measurements": "None of these values has been checked against measurements.", "atoms_in_the_cell": {"O": 52, "Si": 18, "Ti": 2, "Y": 8}, "shows_crystalline_order": false, "formation_energy_ev_per_atom": -3.186, "r2scan_gap_ev": 3.522, "hse06_gap_ev": 4.875, "relaxation": {"converged": true, "steps": 10, "energy_change_ev": -0.146, "largest_force_left_ev_per_angstrom": 0.032}, "structure_from_the_learned_potential": {"cubic_cell_side_angstrom": 10.492, "positions_angstrom": {"O": [[8.07, 6.058, 1.642], [5.827, 7.479, 0.487], [7.031, 0.305, 7.633], [0.202, 8.442, 0.645], [5.325, 7.583, 6.331], [10.37, 6.358, 2.671], [3.883, 6.772, 3.741], [1.082, 2.068, 5.239], [0.003, 6.189, 7.261], [8.826, 3.893, 0.098], [9.6, 5.276, 5.008], [1.826, 5.662, 8.925], [2.772, 0.222, 4.063], [2.54, 5.949, 6.299], [4.889, 4.367, 4.263], [9.403, 9.68, 8.482], [7.256, 0.092, 4.784], [6.325, 9.139, 2.639], [5.455, 9.971, 0.341], [5.331, 5.41, 1.961], [9.758, 3.571, 3.05], [0.534, 1.084, 2.827], [6.701, 5.234, 10.098], [10.478, 1.908, 0.467], [3.257, 8.562, 1.155], [9.221, 6.513, 10.02], [9.359, 1.364, 6.853], [4.639, 2.634, 6.074], [3.218, 10.15, 9.479], [4.128, 5.611, 10.101], [8.492, 1.426, 9.462], [5.946, 4.951, 6.514], [7.914, 0.904, 2.503], [1.897, 5.446, 1.059], [5.241, 0.884, 3.44], [1.496, 8.137, 4.209], [2.532, 3.37, 10.338], [7.891, 6.57, 6.634], [1.877, 8.608, 7.716], [0.171, 10.23, 4.944], [1.685, 0.848, 7.775], [3.417, 0.665, 1.438], [3.091, 2.568, 3.146], [3.797, 10.005, 6.81], [9.628, 8.849, 2.957], [10.3, 3.102, 8.582], [1.469, 3.838, 6.924], [1.455, 4.727, 3.692], [6.496, 6.345, 4.328], [7.102, 2.908, 5.124], [8.031, 8.923, 0.764], [9.688, 7.905, 5.472]], "Si": [[10.479, 8.712, 4.343], [2.636, 4.951, 10.195], [9.375, 6.458, 6.064], [1.478, 5.401, 7.369], [10.338, 4.98, 3.572], [8.547, 0.484, 8.071], [1.23, 0.772, 4.246], [6.389, 6.453, 5.998], [3.688, 1.089, 2.966], [2.651, 10.026, 7.975], [6.425, 8.86, 1.016], [5.173, 5.827, 3.512], [5.768, 3.686, 5.523], [8.226, 5.381, 0.154], [5.477, 5.921, 0.414], [9.511, 2.629, 9.888], [3.807, 9.884, 0.459], [6.714, 0.102, 3.27]], "Ti": [[9.306, 7.463, 1.506], [0.574, 2.135, 7.211]], "Y": [[0.075, 7.982, 8.957], [2.786, 3.775, 5.078], [2.147, 7.167, 2.316], [1.396, 3.116, 1.722], [5.606, 0.598, 6.178], [8.857, 1.887, 4.433], [9.63, 0.03, 1.278], [3.257, 7.934, 5.775]]}}, "structure_relaxed_by_dft": {"cubic_cell_side_angstrom": 10.492, "positions_angstrom": {"O": [[8.07, 6.079, 1.641], [5.827, 7.478, 0.476], [7.054, 0.287, 7.665], [0.22, 8.435, 0.656], [5.317, 7.547, 6.36], [10.354, 6.362, 2.668], [3.893, 6.783, 3.742], [1.101, 2.061, 5.216], [10.485, 6.22, 7.289], [8.913, 3.951, 0.097], [9.644, 5.281, 5.026], [1.838, 5.648, 8.906], [2.755, 0.205, 4.014], [2.521, 5.942, 6.283], [4.884, 4.37, 4.266], [9.45, 9.749, 8.579], [7.227, 0.039, 4.802], [6.294, 9.121, 2.632], [5.474, 9.973, 0.321], [5.332, 5.433, 1.963], [9.653, 3.595, 3.077], [0.487, 1.094, 2.848], [6.716, 5.208, 10.103], [10.471, 1.914, 0.499], [3.245, 8.579, 1.099], [9.227, 6.549, 10.065], [9.373, 1.374, 6.868], [4.579, 2.648, 6.072], [3.245, 10.19, 9.445], [4.143, 5.596, 10.096], [8.48, 1.503, 9.451], [5.957, 4.926, 6.528], [7.894, 0.873, 2.526], [1.896, 5.425, 1.029], [5.232, 0.868, 3.446], [1.49, 8.096, 4.198], [2.546, 3.357, 10.29], [7.894, 6.557, 6.65], [1.88, 8.623, 7.731], [0.226, 10.197, 4.972], [1.668, 0.838, 7.758], [3.428, 0.673, 1.417], [3.098, 2.564, 3.121], [3.792, 10.018, 6.771], [9.624, 8.865, 2.975], [10.403, 3.075, 8.621], [1.405, 3.859, 6.864], [1.422, 4.673, 3.613], [6.495, 6.333, 4.352], [7.037, 2.827, 5.182], [8.037, 8.915, 0.789], [9.663, 7.919, 5.475]], "Si": [[10.491, 8.701, 4.347], [2.653, 4.936, 10.172], [9.383, 6.467, 6.074], [1.458, 5.4, 7.361], [10.312, 4.977, 3.561], [8.558, 0.519, 8.104], [1.225, 0.757, 4.239], [6.388, 6.428, 6.016], [3.695, 1.081, 2.952], [2.665, 10.034, 7.947], [6.426, 8.855, 1.011], [5.182, 5.829, 3.519], [5.725, 3.671, 5.539], [8.229, 5.403, 0.164], [5.491, 5.912, 0.413], [9.543, 2.644, 9.899], [3.829, 9.901, 0.431], [6.694, 0.059, 3.29]], "Ti": [[9.301, 7.474, 1.52], [0.581, 2.131, 7.209]], "Y": [[0.076, 8.001, 8.984], [2.75, 3.782, 5.053], [2.16, 7.169, 2.28], [1.45, 3.126, 1.682], [5.641, 0.64, 6.218], [8.805, 1.913, 4.381], [9.628, 0.031, 1.29], [3.268, 7.922, 5.77]]}}, "run_times": ["a learned potential's quench at 7 K/ps in LAMMPS, 4 melts to a run, 4 runs (399 atoms): 3,564 to 4,751 s each on 4 vCPUs (AMD EPYC).", "a learned potential's quench of 6 small cells in LAMMPS (80 atoms): 233 s on 4 vCPUs (AMD EPYC).", "r²SCAN relaxation, 6 runs (78 to 83 atoms): 28 to 97 s each on 16 vCPUs (AMD EPYC, Intel Xeon).", "r²SCAN single point, 6 runs (78 to 83 atoms): 6 to 13 s each on 16 vCPUs (AMD EPYC, Intel Xeon).", "HSE06 single point, 6 runs (78 to 83 atoms): 13 to 38 s each on 16 vCPUs (AMD EPYC, Intel Xeon)."]}